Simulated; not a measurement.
{"formula": "Ni3V2S8", "space_group": "Pbam", "property": "magnetic ground state among collinear orders", "method": {"name": "r²SCAN", "program": "dft", "known_error": "On insulators without a U in our tests, it told rightly whether a magnet has a net moment or is an antiferromagnet in 124 of 135, missed measured ordered moments by 0.4 μB on average, and gave an order to 9 of 22 that really have none. Its competing phases and elements may have used any of our builds. Put on one zero, their energies agreed within 0.13 meV per atom in nine of ten, but about one magnetic run in fifty ended in another state."}, "caution": "Some of these results are doubtful; see the notes after them.", "structure": {"cell": {"a": 10.017, "b": 13.882, "c": 3.246}, "sites": [["Ni", "2a", 0, 0, 0], ["Ni", "4g", 0.1407, 0.269, 0], ["V", "4h", 0.1927, 0.8737, 0.5], ["S", "4g", 0.0242, 0.8441, 0], ["S", "4g", 0.2169, 0.9958, 0], ["S", "4h", 0.0769, 0.3664, 0.5], ["S", "4h", 0.2334, 0.711, 0.5]], "relaxed_in": "r²SCAN", "starting_structure": "a guess, made by putting other elements into another crystal's structure, and relaxing or resizing it with learned potentials"}, "values": {"magnetic_order": "none", "kind_of_order_is_decided_in_this_method": true, "net_moment_μB_per_formula_unit": 0.0}, "ground_state": {"method": "r²SCAN", "program": "dft", "energy_above_hull_meV_per_atom": 0}, "notes_on_the_results": {"notes": ["No lower state came from starting with parallel or opposed spins.", "In r²SCAN, a gap as narrow as this crystal's is often half the real one, or less."]}}